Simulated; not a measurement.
{"subject": "Diffusion of S along the Σ5 (310)[001] symmetric tilt boundary of Cu (fcc)", "series": ["Solutes and the host's own atoms diffusing along the Σ5 (310)[001] symmetric tilt boundary of Cu (fcc), in which the moving element changes", "Diffusion of S along grain boundaries of Cu (fcc), in which the boundary changes", "Diffusion of S along the Σ5 (310)[001] symmetric tilt boundary of metals, in which the host changes"], "method": "Plane-wave PAW r²SCAN, at a cutoff of 450 eV, with no spin–orbit coupling, zero-point energy, tunnelling or entropy. The periodic cell has 160 sites and one defect, 9.1 Å from its images. Its size is fixed, as are the atoms at its second boundary, 11.6 Å away. The perfect crystal's cell has 108 sites, and meshes that are about as dense. A learned potential proposed the defect's forms and the hops between them, some of several atoms at once, within about 4.5 Å of the boundary. An optimiser of ours then relaxed on r²SCAN's forces the forms that might be lowest, and the forms and saddles of the lowest routes, aiming at 0.03 eV/Å, on 4 k-points and with a Gaussian smearing of 0.25 eV. Those runs had no spin. It passed by those of the host's hops that the potential, corrected by the case's DFT results, put about 0.3 eV or more under their route's top. Each relaxed hop was traced from end to end, in steps that move no atom by more than about 1 Å, so a short one may have no points but its ends and its top. No frequencies were calculated. Each energy is a single point on 32 k-points, with a search for lower electronic states, extrapolated from a smearing of 0.15 eV. There the program solves a few k-points and interpolates to the rest, and the search's trials take a coarser mesh. The other methods are such single points on r²SCAN's deciding structures, on 32 k-points, scaled to their own volume of Cu: PBEsol (360 eV, lengths × 0.9964) and RPBE (360 eV, lengths × 1.0269). Lengths, charges and moments are r²SCAN's. A route is a chain of hops that carries S on without end, at least partly along the named direction, and its migration barrier is its highest point over that defect's lowest form. A guest and its vacancy or extra atom travel together, within about half the cell's width, so routes on which they part are left out. Each activation energy counts from the lowest state in its own cell, so where the boundary binds the mover it can have a higher one than the crystal and still carry more. An activation energy adds the cost of forming that defect from the lowest state of S in the same cell, with the host's atoms taken from or given to the perfect crystal.", "known_errors": "In random cases without a gap, a second search, twice as hard and on another potential, changed the easiest direction's value by 0.03 eV on average (2% of the mean value), and by over 0.1 eV in 4 of 32, and the other direction's by 0.02 eV on average (1% of the mean value), and by over 0.1 eV in 3 of 32. In tests, mostly of metals' grain boundaries, a new search in a cell of about twice the area changed the easiest direction's value by 0.15 eV on average (8% of the mean value), and by over 0.1 eV in 7 of 12, and the other direction's by 0.13 eV on average (6% of the mean value), and by over 0.1 eV in 3 of 11. One ordered boundary or interface at 0 K isn't a real one, which is more disordered and has many routes.", "lab_check": "This sort missed its lab check, of activation energies in metals. Differences between guests in one metal were off by 0.41 eV, or 148% of their measured size. Differences between metals' self-diffusion were off by 0.50 eV, or 54% of their measured size. Most guests' measurements are of the triple product, which includes segregation, and were compared with the route's top over the guest in the perfect crystal. The median of three of our higher-energy boundaries stood for a polycrystal. Each was taken in its easiest direction, though a real polycrystal needs the harder ones too.", "clean_boundary": {"method": "r²SCAN", "crystal": "fcc", "sigma": 5, "disorientation_deg": 36.87, "energy_J_m2": 0.972, "excess_volume_A": 0.33, "work_of_separation_J_m2": 2.82, "roomiest_hole_radius_A": 2.03, "roomiest_hole_radius_in_the_bulk_A": 1.79, "repeat_in_coincidence_cells": 1, "found_by": "A search of 1,189 trials on interatomic potentials, ranked by the learned PET-MAD, varied the grains' slide, the boundary's number of atoms and its repeat, at the crystal's composition. r²SCAN relaxed the lowest candidates, and this is the lowest of those that ended soundly, or the simplest that ties with it."}, "in_the_perfect_crystal": [{"defect": "S on a site", "searched": {"PET-MAD": {"starts": 5, "forms": 1}, "r²SCAN": {"forms": 1}}, "forms": [{"form": "A", "S": {"neighbours_A": {"Cu": [2.55, 2.55, 2.55, 2.56, 2.56, 2.56, 2.56, 2.56, 2.57, 2.57, 2.57, 2.57]}, "next_atom_beyond_those_A": 3.59, "Voronoi_volume_A3": 11.9, "from_the_nearest_Cu_site_A": 0.01, "Bader_charge_e": -0.75}, "over_the_lowest_form_eV": {"r²SCAN": 0.0}}], "lowest_form_over_the_lowest_state_of_S_here_eV": {"r²SCAN": 0.0, "PBEsol": 0.0, "RPBE": 0.0}}, {"defect": "S in place of Cu, with one Cu vacancy", "searched": {"PET-MAD": {"starts": 20, "forms": 5, "paths": 9}, "r²SCAN": {"forms": 1, "paths": 2}}, "forms": [{"form": "A", "S": {"neighbours_A": {"Cu": [2.4, 2.4, 2.41, 2.41, 2.55, 2.58, 2.7, 2.71, 2.72, 2.72, 2.81]}, "next_atom_beyond_those_A": 3.39, "Voronoi_volume_A3": 13.1, "from_the_nearest_Cu_site_A": 0.29, "Bader_charge_e": -0.74}, "emptiest_Cu_site_before_it_was_emptied": {"neighbours_A": {"Cu": [2.53, 2.53, 2.53, 2.53, 2.53, 2.53, 2.53, 2.53, 2.53, 2.53, 2.53, 2.53]}, "next_atom_beyond_those_A": 3.58, "Voronoi_volume_A3": 11.4}, "nearest_atom_to_that_site_now_A": 2.24, "S_to_that_A": 2.24, "over_the_lowest_form_eV": {"r²SCAN": 0.0}}], "lowest_form_over_the_lowest_state_of_S_here_eV": {"r²SCAN": 0.73, "PBEsol": 0.87, "RPBE": 0.64}, "main_hops": [{"hop": 1, "between_forms": ["A", "A"], "atoms_that_move_A": [["S", 1.96]], "S_at_the_top": {"neighbours_A": {"Cu": [2.25, 2.26, 2.29, 2.29]}, "next_atom_beyond_those_A": 2.73, "Voronoi_volume_A3": 14.4, "Bader_charge_e": -0.71}, "top_over_its_two_ends_eV": {"r²SCAN": [0.2, 0.2]}, "top_over_the_lowest_form_eV": {"r²SCAN": 0.2}}, {"hop": 2, "between_forms": ["A", "A"], "atoms_that_move_A": [["Cu", 2.5]], "Cu_at_the_top": {"neighbours_A": {"S": [2.25], "Cu": [2.34, 2.36, 2.36, 2.75, 2.75, 2.75, 2.76]}, "next_atom_beyond_those_A": 3.29, "Voronoi_volume_A3": 14.5, "Bader_charge_e": 0.2}, "top_over_its_two_ends_eV": {"r²SCAN": [0.74, 0.74]}, "top_over_the_lowest_form_eV": {"r²SCAN": 0.74}}], "lowest_route_in_any_direction": {"hops_in_a_repeat": 4, "repeat_A": 2.53, "highest_hop": 2, "migration_barrier_eV": {"r²SCAN": 0.74, "PBEsol": 0.74, "RPBE": 0.64}}}, {"defect": "S as an interstitial, or on a site beside an interstitial Cu atom", "not_calculated": "The learned potential put this defect's forms, and any routes that it found, over 1 eV above another's."}], "at_the_boundary": [{"defect": "S on a site", "searched": {"PET-MAD": {"starts": 25, "forms": 9}, "r²SCAN": {"forms": 1}}, "forms": [{"form": "A", "S": {"height_A": 1.23, "neighbours_A": {"Cu": [2.25, 2.37, 2.37, 2.39, 2.43, 2.55, 2.56, 2.69, 2.85, 2.87]}, "next_atom_beyond_those_A": 3.38, "Voronoi_volume_A3": 12.4, "from_the_nearest_Cu_site_A": 0.09, "Bader_charge_e": -0.79}, "over_the_lowest_form_eV": {"r²SCAN": 0.0}}], "lowest_form_over_the_lowest_state_of_S_here_eV": {"r²SCAN": 0.0, "PBEsol": 0.0, "RPBE": 0.0}}, {"defect": "S in place of Cu, with one Cu vacancy", "searched": {"PET-MAD": {"starts": 202, "forms": 169, "paths": 199}, "r²SCAN": {"forms": 13, "paths": 10, "further_tops_looked_at": 3}}, "forms": [{"form": "A", "S": {"height_A": 0.01, "neighbours_A": {"Cu": [2.35, 2.35, 2.36, 2.38, 2.39, 2.42, 2.42, 2.76, 2.76]}, "next_atom_beyond_those_A": 3.39, "Voronoi_volume_A3": 11.9, "from_the_nearest_Cu_site_A": 0.1, "Bader_charge_e": -0.84}, "emptiest_Cu_site_before_it_was_emptied": {"height_A": 1.15, "neighbours_A": {"Cu": [2.29, 2.42, 2.44, 2.44, 2.44, 2.51, 2.52, 2.52, 2.65, 2.65]}, "next_atom_beyond_those_A": 3.43, "Voronoi_volume_A3": 11.9}, "nearest_atom_to_that_site_now_A": 1.93, "S_to_that_A": 2.41, "over_the_lowest_form_eV": {"r²SCAN": 0.0}}, {"form": "B", "S": {"height_A": 1.21, "neighbours_A": {"Cu": [2.22, 2.38, 2.39, 2.39, 2.4, 2.42, 2.44, 2.86, 2.87]}, "next_atom_beyond_those_A": 3.39, "Voronoi_volume_A3": 12.2, "from_the_nearest_Cu_site_A": 0.07, "Bader_charge_e": -0.81}, "emptiest_Cu_site_before_it_was_emptied": {"height_A": 0.0, "neighbours_A": {"Cu": [2.41, 2.41, 2.43, 2.43, 2.43, 2.43, 2.51, 2.51, 2.56, 2.56]}, "next_atom_beyond_those_A": 3.46, "Voronoi_volume_A3": 11.4}, "nearest_atom_to_that_site_now_A": 2.26, "S_to_that_A": 2.53, "over_the_lowest_form_eV": {"r²SCAN": 0.03}}, {"form": "C", "S": {"height_A": 1.03, "neighbours_A": {"Cu": [2.29, 2.34, 2.36, 2.36, 2.39, 2.39]}, "next_atom_beyond_those_A": 3.25, "Voronoi_volume_A3": 14.0, "from_the_nearest_Cu_site_A": 1.18, "Bader_charge_e": -0.77}, "emptiest_Cu_site_before_it_was_emptied": {"height_A": 2.1, "neighbours_A": {"Cu": [2.41, 2.42, 2.51, 2.51, 2.53, 2.53, 2.55, 2.55, 2.55, 2.55, 2.83, 2.83]}, "next_atom_beyond_those_A": 3.56, "Voronoi_volume_A3": 11.8}, "nearest_atom_to_that_site_now_A": 1.5, "S_to_that_A": 1.5, "over_the_lowest_form_eV": {"r²SCAN": 0.04}}, {"form": "D", "S": {"height_A": 1.23, "neighbours_A": {"Cu": [2.28, 2.3, 2.33, 2.35, 2.52, 2.53]}, "next_atom_beyond_those_A": 2.97, "Voronoi_volume_A3": 14.1, "from_the_nearest_Cu_site_A": 0.83, "Bader_charge_e": -0.74}, "emptiest_Cu_site_before_it_was_emptied": {"height_A": 2.71, "neighbours_A": {"Cu": [2.44, 2.44, 2.5, 2.51, 2.51, 2.52, 2.52, 2.54, 2.56, 2.56, 2.56, 2.89]}, "next_atom_beyond_those_A": 3.55, "Voronoi_volume_A3": 11.6}, "nearest_atom_to_that_site_now_A": 1.82, "S_to_that_A": 1.82, "over_the_lowest_form_eV": {"r²SCAN": 0.19}}, {"form": "E", "S": {"height_A": 0.03, "neighbours_A": {"Cu": [2.37, 2.37, 2.37, 2.42, 2.42, 2.47, 2.49, 2.74, 2.85]}, "next_atom_beyond_those_A": 3.42, "Voronoi_volume_A3": 13.1, "from_the_nearest_Cu_site_A": 0.14, "Bader_charge_e": -0.8}, "emptiest_Cu_site_before_it_was_emptied": {"height_A": 1.56, "neighbours_A": {"Cu": [2.43, 2.43, 2.52, 2.52, 2.53, 2.53, 2.53, 2.55, 2.55, 2.56, 2.82, 3.13]}, "next_atom_beyond_those_A": 3.55, "Voronoi_volume_A3": 12.2}, "nearest_atom_to_that_site_now_A": 2.33, "S_to_that_A": 2.33, "over_the_lowest_form_eV": {"r²SCAN": 0.38}}, {"form": "F", "S": {"height_A": 0.36, "neighbours_A": {"Cu": [2.32, 2.32, 2.4, 2.4, 2.41, 2.42]}, "next_atom_beyond_those_A": 2.94, "Voronoi_volume_A3": 13.6, "from_the_nearest_Cu_site_A": 1.02, "Bader_charge_e": -0.78}, "emptiest_Cu_site_before_it_was_emptied": {"height_A": 2.1, "neighbours_A": {"Cu": [2.41, 2.42, 2.51, 2.51, 2.53, 2.53, 2.55, 2.55, 2.55, 2.55, 2.83, 2.83]}, "next_atom_beyond_those_A": 3.56, "Voronoi_volume_A3": 11.8}, "nearest_atom_to_that_site_now_A": 1.75, "S_to_that_A": 1.75, "over_the_lowest_form_eV": {"r²SCAN": 0.43}}], "lowest_form_over_the_lowest_state_of_S_here_eV": {"r²SCAN": 0.4, "PBEsol": 0.46, "RPBE": 0.35}, "main_hops": [{"hop": 1, "between_forms": ["C", "D"], "atoms_that_move_A": [["Cu", 2.35], ["S", 1.28]], "S_at_the_top": {"height_A": 1.2, "neighbours_A": {"Cu": [2.23, 2.24, 2.34, 2.36, 2.4, 2.45, 2.5]}, "next_atom_beyond_those_A": 2.97, "Voronoi_volume_A3": 12.3, "Bader_charge_e": -0.79}, "top_over_its_two_ends_eV": {"r²SCAN": [0.54, 0.38]}, "top_over_the_lowest_form_eV": {"r²SCAN": 0.57}}, {"hop": 2, "between_forms": ["one that isn't listed", "D"], "atoms_that_move_A": [["Cu", 2.07]], "Cu_at_the_top": {"height_A": 1.88, "neighbours_A": {"S": [2.32], "Cu": [2.32, 2.41, 2.46, 2.6, 2.72, 2.8]}, "next_atom_beyond_those_A": 2.9, "Voronoi_volume_A3": 14.3, "Bader_charge_e": 0.17}, "top_over_the_lowest_form_eV": {"r²SCAN": 0.58}}, {"hop": 3, "between_forms": ["one that isn't listed", "C"], "atoms_that_move_A": [["Cu", 2.15], ["S", 1.03]], "S_at_the_top": {"height_A": 1.24, "neighbours_A": {"Cu": [2.24, 2.29, 2.29, 2.3, 2.51, 2.67, 2.68, 2.78, 2.81]}, "next_atom_beyond_those_A": 3.01, "Voronoi_volume_A3": 12.2, "Bader_charge_e": -0.79}, "top_over_the_lowest_form_eV": {"r²SCAN": 0.66}}, {"hop": 4, "between_forms": ["one that isn't listed", "F"], "atoms_that_move_A": [["Cu", 2.07], ["S", 0.99]], "S_at_the_top": {"height_A": 0.14, "neighbours_A": {"Cu": [2.3, 2.34, 2.35, 2.35, 2.54, 2.54, 2.59, 2.59, 2.79]}, "next_atom_beyond_those_A": 2.98, "Voronoi_volume_A3": 11.9, "Bader_charge_e": -0.82}, "top_over_the_lowest_form_eV": {"r²SCAN": 0.68}}, {"hop": 5, "between_forms": ["one that isn't listed", "one that isn't listed"], "atoms_that_move_A": [["S", 3.44]], "S_at_the_top": {"height_A": 0.49, "neighbours_A": {"Cu": [2.15, 2.17, 2.22, 2.22]}, "next_atom_beyond_those_A": 2.6, "Voronoi_volume_A3": 13.7, "Bader_charge_e": -0.79}, "top_over_the_lowest_form_eV": {"r²SCAN": 0.71}}, {"hop": 6, "between_forms": ["E", "F"], "atoms_that_move_A": [["Cu", 2.28], ["S", 1.12]], "S_at_the_top": {"height_A": 0.07, "neighbours_A": {"Cu": [2.24, 2.34, 2.34, 2.35, 2.37, 2.38, 2.46]}, "next_atom_beyond_those_A": 2.89, "Voronoi_volume_A3": 12.1, "Bader_charge_e": -0.81}, "top_over_its_two_ends_eV": {"r²SCAN": [0.33, 0.29]}, "top_over_the_lowest_form_eV": {"r²SCAN": 0.72}}], "lowest_route_along_[001]": {"hops_in_a_repeat": 6, "repeat_A": {"[001]": 3.58, "[1-30]": 0.0}, "highest_hop": 2, "migration_barrier_eV": {"r²SCAN": 0.58, "PBEsol": 0.62, "RPBE": 0.49}}, "lowest_route_along_[1-30]": {"hops_in_a_repeat": 10, "repeat_A": {"[001]": 0.0, "[1-30]": 5.65}, "highest_hop": 6, "migration_barrier_eV": {"r²SCAN": 0.72, "PBEsol": 0.83, "RPBE": 0.6}}}, {"defect": "S as an interstitial, or on a site beside an interstitial Cu atom", "searched": {"PET-MAD": {"starts": 140, "forms": 29, "paths": 313}, "r²SCAN": {"forms": 13, "paths": 11, "further_tops_looked_at": 5}}, "forms": [{"form": "A", "S": {"height_A": 0.94, "neighbours_A": {"Cu": [2.25, 2.27, 2.31, 2.34, 2.34, 2.42]}, "next_atom_beyond_those_A": 2.84, "Voronoi_volume_A3": 12.3, "from_the_nearest_Cu_site_A": 0.68, "Bader_charge_e": -0.75}, "Cu_atom_farthest_off_a_site": {"height_A": 0.31, "neighbours_A": {"Cu": [2.3, 2.35, 2.37, 2.37, 2.45, 2.47, 2.54, 2.54, 2.64], "S": [2.34]}, "next_atom_beyond_those_A": 3.18, "Voronoi_volume_A3": 11.0, "from_the_nearest_Cu_site_A": 1.83}, "S_to_that_A": 2.34, "host_atoms_well_off_their_sites": 1, "over_the_lowest_form_eV": {"r²SCAN": 0.0}}, {"form": "B", "S": {"height_A": 0.04, "neighbours_A": {"Cu": [2.21, 2.21, 2.26, 2.3, 2.3, 2.3, 2.34]}, "next_atom_beyond_those_A": 3.29, "Voronoi_volume_A3": 11.2, "from_the_nearest_Cu_site_A": 1.77, "Bader_charge_e": -0.82}, "Cu_atom_farthest_off_a_site": {"height_A": 0.0, "neighbours_A": {"S": [2.21], "Cu": [2.34, 2.34, 2.45, 2.5, 2.53, 2.53, 2.58, 2.69, 2.89, 2.9]}, "next_atom_beyond_those_A": 3.64, "Voronoi_volume_A3": 12.3, "from_the_nearest_Cu_site_A": 1.8}, "S_to_that_A": 2.21, "host_atoms_well_off_their_sites": 2, "over_the_lowest_form_eV": {"r²SCAN": 0.01}}, {"form": "C", "S": {"height_A": 0.0, "neighbours_A": {"Cu": [2.25, 2.25, 2.27, 2.3, 2.3, 2.3, 2.3]}, "next_atom_beyond_those_A": 2.65, "Voronoi_volume_A3": 10.2, "from_the_nearest_Cu_site_A": 1.97, "Bader_charge_e": -0.83}, "over_the_lowest_form_eV": {"r²SCAN": 0.04}}, {"form": "D", "S": {"height_A": 1.67, "neighbours_A": {"Cu": [2.39, 2.4, 2.41, 2.46, 2.47, 2.52, 2.53, 2.56, 2.87, 2.9, 2.98]}, "next_atom_beyond_those_A": 3.39, "Voronoi_volume_A3": 12.8, "from_the_nearest_Cu_site_A": 0.17, "Bader_charge_e": -0.74}, "Cu_atom_farthest_off_a_site": {"height_A": 0.2, "neighbours_A": {"Cu": [2.28, 2.31, 2.35, 2.35, 2.37, 2.38, 2.38, 2.54, 2.54, 2.54]}, "next_atom_beyond_those_A": 3.12, "Voronoi_volume_A3": 10.5, "from_the_nearest_Cu_site_A": 1.94}, "S_to_that_A": 4.4, "host_atoms_well_off_their_sites": 1, "over_the_lowest_form_eV": {"r²SCAN": 0.62}}, {"form": "E", "S": {"height_A": 0.51, "neighbours_A": {"Cu": [2.34, 2.36, 2.36, 2.38, 2.44, 2.45, 2.5, 2.56, 2.57]}, "next_atom_beyond_those_A": 3.36, "Voronoi_volume_A3": 12.5, "from_the_nearest_Cu_site_A": 1.63, "Bader_charge_e": -0.78}, "Cu_atom_farthest_off_a_site": {"height_A": 0.24, "neighbours_A": {"Cu": [2.27, 2.29, 2.38, 2.38, 2.38, 2.39, 2.39, 2.51, 2.54, 2.54]}, "next_atom_beyond_those_A": 3.15, "Voronoi_volume_A3": 10.5, "from_the_nearest_Cu_site_A": 1.91}, "S_to_that_A": 5.52, "host_atoms_well_off_their_sites": 1, "over_the_lowest_form_eV": {"r²SCAN": 0.69}}], "lowest_form_over_the_lowest_state_of_S_here_eV": {"r²SCAN": 0.33, "PBEsol": 0.31, "RPBE": 0.27}, "main_hops": [{"hop": 1, "between_forms": ["A", "C"], "atoms_that_move_A": [["Cu", 1.75], ["S", 1.66]], "S_at_the_top": {"height_A": 0.58, "neighbours_A": {"Cu": [2.23, 2.26, 2.27, 2.28, 2.3, 2.38]}, "next_atom_beyond_those_A": 2.73, "Voronoi_volume_A3": 11.4, "Bader_charge_e": -0.77}, "top_over_its_two_ends_eV": {"r²SCAN": [0.33, 0.28]}, "top_over_the_lowest_form_eV": {"r²SCAN": 0.33}}, {"hop": 2, "between_forms": ["B", "A"], "atoms_that_move_A": [["Cu", 1.79], ["S", 1.59]], "S_at_the_top": {"height_A": 0.62, "neighbours_A": {"Cu": [2.18, 2.2, 2.26, 2.31, 2.34, 2.37]}, "next_atom_beyond_those_A": 2.72, "Voronoi_volume_A3": 11.7, "Bader_charge_e": -0.79}, "top_over_its_two_ends_eV": {"r²SCAN": [0.35, 0.36]}, "top_over_the_lowest_form_eV": {"r²SCAN": 0.36}}, {"hop": 3, "between_forms": ["one that isn't listed", "one that isn't listed"], "atoms_that_move_A": [["Cu", 2.14], ["Cu", 2.06], ["S", 0.87]], "S_at_the_top": {"height_A": 1.56, "neighbours_A": {"Cu": [2.28, 2.3, 2.3, 2.33, 2.43, 2.44, 2.48, 2.78, 2.83, 2.9]}, "next_atom_beyond_those_A": 3.42, "Voronoi_volume_A3": 11.7, "Bader_charge_e": -0.77}, "top_over_the_lowest_form_eV": {"r²SCAN": 0.93}}, {"hop": 4, "between_forms": ["one that isn't listed", "D"], "atoms_that_move_A": [["Cu", 2.14], ["Cu", 1.29]], "Cu_at_the_top": {"height_A": 1.0, "neighbours_A": {"S": [2.31], "Cu": [2.34, 2.36, 2.48, 2.48, 2.55, 2.59, 2.78]}, "next_atom_beyond_those_A": 3.01, "Voronoi_volume_A3": 12.9, "Bader_charge_e": 0.09}, "top_over_the_lowest_form_eV": {"r²SCAN": 0.93}}, {"hop": 5, "between_forms": ["D", "E"], "atoms_that_move_A": [["S", 1.8]], "S_at_the_top": {"height_A": 1.0, "neighbours_A": {"Cu": [2.32, 2.33, 2.35, 2.36, 2.41, 2.59, 2.61]}, "next_atom_beyond_those_A": 2.95, "Voronoi_volume_A3": 12.8, "Bader_charge_e": -0.71}, "top_over_its_two_ends_eV": {"r²SCAN": [0.33, 0.25]}, "top_over_the_lowest_form_eV": {"r²SCAN": 0.94}}, {"hop": 6, "between_forms": ["E", "C"], "atoms_that_move_A": [["Cu", 2.96], ["Cu", 1.84]], "Cu_at_the_top": {"height_A": 0.99, "neighbours_A": {"Cu": [2.36, 2.36, 2.38, 2.38, 2.39, 2.49], "S": [2.47]}, "next_atom_beyond_those_A": 2.82, "Voronoi_volume_A3": 12.8, "Bader_charge_e": 0.09}, "top_over_its_two_ends_eV": {"r²SCAN": [0.29, 0.93]}, "top_over_the_lowest_form_eV": {"r²SCAN": 0.98}}], "lowest_route_along_[001]": {"hops_in_a_repeat": 4, "repeat_A": {"[001]": 3.58, "[1-30]": 0.0}, "highest_hop": 2, "migration_barrier_eV": {"r²SCAN": 0.36, "PBEsol": 0.39, "RPBE": 0.31}}, "lowest_route_along_[1-30]": {"hops_in_a_repeat": 10, "repeat_A": {"[001]": 0.0, "[1-30]": 5.65}, "highest_hop": 6, "migration_barrier_eV": {"r²SCAN": 0.98, "PBEsol": 1.0, "RPBE": 0.89}}}], "result": {"in the perfect crystal": {"carried_in_r²SCAN_by": "S in place of Cu, with one Cu vacancy", "activation_energy_eV": {"r²SCAN": 1.47, "PBEsol": 1.61, "RPBE": 1.28}}, "along [001]": {"carried_in_r²SCAN_by": "S as an interstitial, or on a site beside an interstitial Cu atom", "activation_energy_eV": {"r²SCAN": 0.69, "PBEsol": 0.7, "RPBE": 0.58}}, "along [1-30]": {"carried_in_r²SCAN_by": "S in place of Cu, with one Cu vacancy", "activation_energy_eV": {"r²SCAN": 1.12, "PBEsol": 1.29, "RPBE": 0.95}}, "segregation_energy_eV_negative_if_bound": {"r²SCAN": -1.03, "PBEsol": -0.93, "RPBE": -0.85}, "easiest_top_over_the_lowest_state_in_the_perfect_crystal_eV": {"r²SCAN": -0.34, "PBEsol": -0.23, "RPBE": -0.27}, "easiest_direction_less_the_perfect_crystal_eV": {"r²SCAN": -0.78, "PBEsol": -0.91, "RPBE": -0.7}, "agreement": "The methods agree on the sign. In r²SCAN, PBEsol and RPBE the activation energy is lower along the boundary. They span 0.21 eV, or 23% of the largest.", "with_the_segregation_energy_counted": {"about": "That difference plus the segregation energy is the change in the activation energy of the flux of S, while it's dilute and in equilibrium with the perfect crystal. A strongly bound one soon fills its sites, and then gains less.", "easiest_direction_less_the_perfect_crystal_eV": {"r²SCAN": -1.81, "PBEsol": -1.84, "RPBE": -1.55}, "agreement": "The methods agree on the sign. In r²SCAN, PBEsol and RPBE that flux has a lower activation energy along the boundary. They span 0.29 eV, or 16% of the largest."}, "log10_rates": {"about": "The common logarithm of (kT/h) exp(−E/kT), per second, with that activation energy as E. The prefactor is assumed, and entropies and correlation are left out, so it may be off by a few powers of ten.", "at_100_C": {"easiest direction": {"r²SCAN": 3.6, "PBEsol": 3.4, "RPBE": 5.1, "spread": 1.7}, "perfect crystal": {"r²SCAN": -7.0, "PBEsol": -8.9, "RPBE": -4.4, "spread": 4.5}}, "at_400_C": {"easiest direction": {"r²SCAN": 8.0, "PBEsol": 7.9, "RPBE": 8.8, "spread": 0.9}, "perfect crystal": {"r²SCAN": 2.1, "PBEsol": 1.1, "RPBE": 3.6, "spread": 2.5}}}}, "structures": {"of": "S as an interstitial, or on a site beside an interstitial Cu atom, at the boundary, relaxed in r²SCAN", "cell_A": [[7.1513, 5.6536, 0.0], [-7.1513, 5.6536, 0.0], [0.0, 0.0, 23.2678]], "boundary_at_z_A": 11.63, "symbols": "Cu Cu Cu Cu Cu Cu Cu Cu Cu Cu Cu Cu Cu Cu Cu Cu Cu Cu Cu Cu Cu Cu Cu Cu Cu Cu Cu Cu Cu Cu Cu Cu Cu Cu Cu Cu Cu Cu Cu Cu Cu Cu Cu Cu Cu Cu Cu Cu Cu Cu Cu Cu Cu Cu Cu Cu Cu Cu Cu Cu Cu Cu Cu Cu Cu Cu Cu Cu Cu Cu Cu Cu Cu Cu Cu Cu Cu Cu Cu Cu Cu Cu Cu Cu Cu Cu Cu Cu Cu Cu Cu Cu Cu Cu Cu Cu Cu Cu Cu Cu Cu Cu Cu Cu Cu Cu Cu Cu Cu Cu Cu Cu Cu Cu Cu Cu Cu Cu Cu Cu Cu Cu Cu Cu Cu Cu Cu Cu Cu Cu Cu Cu Cu Cu Cu Cu Cu Cu Cu Cu Cu Cu Cu Cu Cu Cu Cu Cu Cu Cu Cu Cu Cu Cu Cu Cu Cu Cu Cu Cu S", "lowest_form_A": [[-0.89, 10.37, 0.0], [-2.68, 6.55, 0.0], [-2.68, 8.78, 1.15], [-0.89, 7.06, 1.56], [-0.89, 7.06, 21.7], [-2.68, 8.78, 22.12], [2.68, 4.71, 0.0], [0.89, 0.9, 0.0], [0.89, 3.13, 1.15], [2.68, 1.4, 1.56], [2.68, 1.4, 21.7], [0.89, 3.13, 22.12], [2.68, 10.37, 0.0], [0.89, 6.55, 0.0], [0.89, 8.78, 1.15], [2.68, 7.06, 1.56], [2.68, 7.06, 21.7], [0.89, 8.78, 22.12], [6.26, 10.37, 0.0], [4.47, 6.55, 0.0], [4.47, 8.78, 1.15], [6.26, 7.06, 1.56], [6.26, 7.06, 21.7], [4.47, 8.78, 22.12], [-2.68, 11.02, 2.09], [-0.89, 9.36, 2.69], [-2.67, 7.62, 3.28], [-0.88, 5.95, 3.82], [-2.68, 9.91, 4.36], [-0.87, 8.22, 4.95], [-2.65, 6.52, 5.52], [-0.89, 10.49, 6.05], [-2.66, 8.8, 6.61], [-0.83, 7.1, 7.21], [-2.68, 11.03, 7.78], [-0.84, 9.4, 8.3], [-2.67, 7.69, 8.78], [-0.81, 6.0, 9.56], [-2.64, 9.92, 10.06], [-2.84, 6.39, 11.87], [-0.82, 10.49, 11.64], [-1.03, 8.12, 12.89], [-2.67, 9.91, 13.28], [-0.93, 5.84, 13.81], [-2.73, 7.54, 14.45], [-0.93, 9.29, 15.0], [-2.7, 10.98, 15.53], [-0.91, 7.01, 16.07], [-2.7, 8.72, 16.67], [-0.9, 10.42, 17.22], [-2.69, 6.45, 17.75], [-0.9, 8.16, 18.32], [-2.69, 9.87, 18.91], [-0.9, 5.91, 19.45], [-2.69, 7.59, 19.99], [-0.9, 9.34, 20.57], [-2.69, 11.0, 21.18], [0.9, 5.36, 2.09], [2.69, 3.71, 2.69], [0.9, 1.97, 3.27], [2.7, 0.3, 3.81], [0.9, 4.25, 4.38], [2.69, 2.56, 4.95], [0.91, 0.88, 5.48], [2.68, 4.83, 6.08], [0.91, 3.13, 6.65], [2.7, 1.44, 7.2], [0.92, 5.42, 7.82], [2.67, 3.72, 8.34], [0.9, 1.94, 8.94], [2.81, 0.36, 9.51], [0.91, 4.25, 10.1], [2.68, 2.52, 10.49], [0.94, 1.0, 11.61], [2.75, 4.67, 11.66], [2.69, 2.47, 12.83], [0.89, 4.12, 13.25], [2.66, 0.22, 13.78], [0.88, 1.88, 14.38], [2.68, 3.63, 14.98], [0.88, 5.31, 15.5], [2.66, 1.35, 16.09], [0.88, 3.06, 16.64], [2.66, 4.77, 17.21], [0.88, 0.81, 17.77], [2.67, 2.51, 18.33], [0.88, 4.21, 18.9], [2.68, 0.26, 19.46], [0.89, 1.94, 20.0], [2.68, 3.69, 20.58], [0.89, 5.35, 21.18], [0.9, 11.02, 2.09], [2.69, 9.36, 2.69], [0.91, 7.62, 3.28], [2.69, 5.94, 3.82], [0.91, 9.91, 4.37], [2.7, 8.22, 4.96], [0.92, 6.51, 5.52], [2.71, 10.49, 6.05], [0.92, 8.79, 6.64], [2.69, 7.09, 7.23], [0.91, 11.1, 7.67], [2.72, 9.41, 8.31], [0.97, 7.71, 8.92], [2.72, 5.94, 9.56], [0.94, 10.24, 9.85], [2.89, 8.17, 10.46], [0.96, 6.24, 11.98], [2.57, 10.32, 11.63], [2.66, 8.08, 12.79], [0.86, 9.86, 13.34], [2.68, 5.86, 13.81], [0.86, 7.54, 14.36], [2.67, 9.28, 14.96], [0.89, 10.98, 15.54], [2.66, 7.01, 16.06], [0.88, 8.71, 16.64], [2.67, 10.41, 17.21], [0.88, 6.46, 17.75], [2.67, 8.16, 18.32], [0.89, 9.86, 18.9], [2.67, 5.91, 19.46], [0.89, 7.59, 19.99], [2.68, 9.34, 20.57], [0.89, 11.0, 21.18], [4.48, 11.02, 2.09], [6.26, 9.36, 2.69], [4.47, 7.62, 3.28], [6.26, 5.95, 3.81], [4.49, 9.91, 4.37], [6.27, 8.22, 4.94], [4.47, 6.52, 5.53], [6.29, 10.48, 6.08], [4.49, 8.8, 6.62], [6.28, 7.1, 7.19], [4.53, 11.06, 7.78], [6.3, 9.39, 8.35], [4.51, 7.66, 8.82], [6.19, 6.0, 9.48], [4.51, 9.96, 10.06], [6.21, 8.17, 10.49], [4.48, 6.52, 11.71], [6.24, 10.31, 11.68], [6.24, 8.09, 12.8], [4.42, 9.81, 13.21], [6.25, 5.89, 13.81], [4.45, 7.55, 14.37], [6.24, 9.26, 14.96], [4.45, 10.95, 15.5], [6.24, 7.01, 16.08], [4.46, 8.71, 16.64], [6.24, 10.41, 17.2], [4.46, 6.46, 17.77], [6.25, 8.16, 18.32], [4.46, 9.86, 18.9], [6.25, 5.91, 19.46], [4.46, 7.59, 19.99], [6.25, 9.34, 20.58], [4.47, 11.0, 21.18], [0.71, 8.48, 11.32], [-1.48, 7.89, 10.7]], "top_of_the_easiest_route_A": [[-0.89, 10.37, 0.0], [-2.68, 6.55, 0.0], [-2.68, 8.78, 1.15], [-0.89, 7.06, 1.56], [-0.89, 7.06, 21.7], [-2.68, 8.78, 22.12], [2.68, 4.71, 0.0], [0.89, 0.9, 0.0], [0.89, 3.13, 1.15], [2.68, 1.4, 1.56], [2.68, 1.4, 21.7], [0.89, 3.13, 22.12], [2.68, 10.37, 0.0], [0.89, 6.55, 0.0], [0.89, 8.78, 1.15], [2.68, 7.06, 1.56], [2.68, 7.06, 21.7], [0.89, 8.78, 22.12], [6.26, 10.37, 0.0], [4.47, 6.55, 0.0], [4.47, 8.78, 1.15], [6.26, 7.06, 1.56], [6.26, 7.06, 21.7], [4.47, 8.78, 22.12], [-2.68, 11.0, 2.09], [-0.89, 9.35, 2.68], [-2.66, 7.59, 3.27], [-0.87, 5.9, 3.82], [-2.67, 9.86, 4.36], [-0.87, 8.17, 4.93], [-2.65, 6.46, 5.5], [-0.88, 10.43, 6.03], [-2.64, 8.72, 6.63], [-0.85, 7.02, 7.16], [-2.67, 10.98, 7.76], [-0.86, 9.34, 8.28], [-2.54, 7.58, 8.9], [-0.84, 5.71, 9.26], [-2.54, 9.86, 10.05], [-3.0, 6.36, 11.79], [-0.83, 10.67, 11.66], [-1.65, 8.43, 12.51], [-2.72, 10.26, 13.35], [-0.96, 5.98, 13.73], [-2.71, 7.63, 14.49], [-0.97, 9.38, 14.91], [-2.72, 11.1, 15.58], [-0.91, 7.08, 16.05], [-2.7, 8.8, 16.67], [-0.91, 10.49, 17.2], [-2.69, 6.51, 17.74], [-0.91, 8.22, 18.31], [-2.7, 9.92, 18.9], [-0.91, 5.94, 19.45], [-2.69, 7.62, 19.98], [-0.9, 9.36, 20.57], [-2.68, 11.02, 21.18], [0.9, 5.35, 2.09], [2.69, 3.68, 2.7], [0.9, 1.94, 3.27], [2.7, 0.26, 3.8], [0.91, 4.2, 4.38], [2.71, 2.5, 4.95], [0.92, 0.82, 5.48], [2.72, 4.75, 6.06], [0.95, 3.04, 6.64], [2.75, 1.37, 7.22], [0.98, 5.28, 7.75], [2.77, 3.61, 8.35], [0.96, 1.87, 8.94], [2.79, 0.26, 9.5], [0.96, 4.12, 10.07], [2.8, 2.46, 10.49], [1.02, 1.07, 11.67], [2.85, 4.62, 11.61], [2.8, 2.56, 12.84], [0.91, 4.22, 13.18], [2.68, 0.31, 13.78], [0.92, 2.0, 14.36], [2.67, 3.75, 14.98], [0.83, 5.41, 15.45], [2.66, 1.44, 16.09], [0.88, 3.15, 16.63], [2.64, 4.85, 17.21], [0.88, 0.87, 17.78], [2.67, 2.57, 18.33], [0.88, 4.26, 18.9], [2.68, 0.29, 19.45], [0.89, 1.97, 20.0], [2.68, 3.71, 20.58], [0.88, 5.36, 21.18], [0.9, 11.0, 2.09], [2.69, 9.34, 2.69], [0.9, 7.59, 3.27], [2.7, 5.91, 3.81], [0.91, 9.87, 4.36], [2.69, 8.16, 4.95], [0.93, 6.45, 5.5], [2.7, 10.42, 6.04], [0.91, 8.73, 6.62], [2.68, 7.02, 7.23], [0.93, 11.03, 7.68], [2.68, 9.31, 8.3], [0.86, 7.6, 8.91], [2.72, 5.87, 9.51], [0.88, 10.08, 9.85], [2.69, 8.12, 10.44], [1.2, 6.27, 11.65], [2.5, 10.29, 11.62], [2.68, 8.17, 12.8], [0.84, 10.05, 13.39], [2.56, 6.0, 13.77], [0.76, 7.69, 14.26], [2.66, 9.36, 14.95], [0.88, 11.08, 15.56], [2.61, 7.1, 16.03], [0.85, 8.78, 16.6], [2.67, 10.47, 17.2], [0.86, 6.51, 17.74], [2.65, 8.21, 18.3], [0.88, 9.91, 18.88], [2.66, 5.95, 19.46], [0.88, 7.62, 19.99], [2.67, 9.36, 20.57], [0.89, 11.02, 21.17], [4.48, 11.0, 2.09], [6.27, 9.34, 2.7], [4.47, 7.59, 3.28], [6.26, 5.92, 3.8], [4.49, 9.87, 4.37], [6.27, 8.17, 4.95], [4.47, 6.46, 5.51], [6.29, 10.4, 6.08], [4.47, 8.71, 6.62], [6.28, 7.02, 7.17], [4.47, 10.94, 7.73], [6.3, 9.2, 8.29], [4.46, 7.57, 8.88], [6.23, 5.96, 9.43], [4.45, 9.82, 10.06], [6.26, 8.12, 10.47], [4.42, 6.64, 11.62], [6.26, 10.35, 11.59], [6.24, 8.18, 12.77], [4.43, 9.88, 13.19], [6.29, 6.05, 13.86], [4.44, 7.61, 14.36], [6.24, 9.36, 14.91], [4.45, 11.02, 15.48], [6.26, 7.12, 16.08], [4.45, 8.77, 16.62], [6.24, 10.47, 17.19], [4.44, 6.54, 17.77], [6.24, 8.22, 18.33], [4.45, 9.9, 18.89], [6.25, 5.95, 19.46], [4.46, 7.62, 20.0], [6.25, 9.36, 20.58], [4.46, 11.02, 21.17], [0.58, 8.58, 11.6], [-0.93, 7.0, 11.01]]}, "run_times": ["search for forms and paths on the learned potential PET-MAD, 21 runs (107 to 161 atoms): 2 to 5,277 s each on 8 vCPUs (AMD EPYC, Intel Xeon).", "search for forms and paths on the learned potential PET-MAD, 2 runs (159 to 161 atoms): 1,609 to 1,906 s each on 16 vCPUs (AMD EPYC, Intel Xeon).", "r²SCAN relaxations of forms, paths and saddles in the DFT code, 42 runs (107 to 161 atoms): 92 to 1,213 s each on 8 vCPUs (AMD EPYC).", "r²SCAN single point, with a search for lower electronic states, in the DFT code, 2 runs (107 to 160 atoms): 41 to 61 s each on one H100.", "PBEsol stresses of the perfect crystal, for its lattice, in the DFT code (1 atoms): 4 s on 16 vCPUs (AMD EPYC).", "PBEsol single point, with a search for lower electronic states, in the DFT code (160 atoms): 31 s on one H100.", "RPBE stresses of the perfect crystal, for its lattice, in the DFT code (1 atoms): 5 s on 16 vCPUs (AMD EPYC).", "RPBE single point, with a search for lower electronic states, in the DFT code, 13 runs (159 to 161 atoms): 27 to 34 s each on one H200.", "r²SCAN single point, with a search for lower electronic states, in the DFT code, 14 runs (108 to 160 atoms): 371 to 1,194 s each on 16 vCPUs (AMD EPYC).", "PBEsol single point, with a search for lower electronic states, in the DFT code, 12 runs (159 to 161 atoms): 22 to 33 s each on one H200.", "r²SCAN relaxations of forms, paths and saddles in the DFT code, 15 runs (161 atoms): 97 to 681 s each on 16 vCPUs (AMD EPYC).", "r²SCAN single point, with a search for lower electronic states, in the DFT code, 14 runs (107 to 161 atoms): 30 to 64 s each on one H200.", "PBEsol single point, with a search for lower electronic states, in the DFT code (160 atoms): 453 s on 16 vCPUs (AMD EPYC).", "RPBE single point, with a search for lower electronic states, in the DFT code (160 atoms): 482 s on 16 vCPUs (AMD EPYC).", "PBEsol single point, with a search for lower electronic states, in the DFT code, 4 runs (107 to 108 atoms): 311 to 346 s each on 8 vCPUs (AMD EPYC).", "RPBE single point, with a search for lower electronic states, in the DFT code, 4 runs (107 to 108 atoms): 335 to 354 s each on 8 vCPUs (AMD EPYC)."]}